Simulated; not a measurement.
{"material": "F-43m TaRuSb(110) on Pnma La₂TiO₅(001)", "family": "junctions of semiconductors and insulators", "design": {"substrate": "La2TiO5", "film": "TaRuSb", "fit": 1}, "method": "One abrupt interface between two stoichiometric slabs in vacuum, at 0 K, with the film strained to the substrate. Indices are on the axes of each space group's standard setting. Each crystal was relaxed beforehand in r²SCAN+rVV10 in VASP. The learned potential PET-MAD ranked its faces and endings, and with D3 chose the arrangement, and but for magnetic metals and some other magnets set the film's thinning and inner displacements and each slab's far face, which DFT holds as they are. r²SCAN+rVV10 in our DFT code (PAW, 480 eV, dipole correction) relaxed up to 6 Å on each side of the interface, and the same atoms of each slab alone, for up to three pairs of endings. The values are those of the pair with the highest work of separation less the cost of its two cuts, which is the potential's less what the bare slabs gain in DFT. Band edges are those of the unstrained bulk crystals in HSE06, plus any spin–orbit shift from r²SCAN in VASP, lined up by the atoms' potentials in each slab's middle, and followed to the interface along any field there.", "check_against_measurements": {"summary": "The valence offsets were compared with published measurements on 103 pairs, whatever face was measured, and the conduction offsets on 40, many of them derived from measured gaps. They were 0.91 and 0.93 eV off (root mean square). Half of the valence offsets were within 0.38 eV, but 19 missed by over 1 eV, and the worst by 3.9 eV. Sorted afterwards, those with a face that is said to be made neutral by a partly filled plane, or with a warning of a field, did no better than predicting no change, and those with a gap of over 6 eV were about 1.2 eV off. The work and the dipole are unchecked. About a fifth of the library was added after this comparison: most of its magnets, ordered alloys and semimetals, every crystal of over 24 atoms, and those with Pr, Nd or a noble gas.", "properties": {"valence offset": {"bar": "missed, with a mean error in a change of 0.92 eV, against a bar of 0.35 and 1.76 for predicting no change", "least_change_taken_as_resolved": "0.95 eV"}, "conduction offset": {"bar": "missed, with a mean error in a change of 0.70 eV, against a bar of 0.35 and 1.42 for predicting no change", "least_change_taken_as_resolved": "0.95 eV"}}}, "known_limit": "Our DFT code often warns that a k-mesh, which is shifted off Γ, lacks the crystal's symmetry. For 107 bulk crystals with that warning, the HSE06 gaps were within 0.1 eV of VASP's. Its effect on the slabs is untested.", "warnings": ["Only those faces of La₂TiO₅ that have small cells were tried, so it may have one of lower energy.", "Nothing tests how far the two crystals would react in time, or whether this interface could be grown. Other faces, endings or oxygen contents can give very different values."], "caution": "Some of these results are doubtful; see the notes after them.", "substrate": {"formula": "La2TiO5", "space_group": "Pnma", "lattice_lengths_A": [10.996, 3.919, 11.378], "face": "(001)", "cells_in_the_ending": 1, "outer_planes_before_relaxing": "O, La at 0.3 Å, TiO₂ at 1.0 Å, O at 1.5 Å", "on_the_relaxed_bare_face": "each element's outermost atom lies at a depth of 0.0 Å for O, 0.4 Å for La and 0.9 Å for Ti", "hse06_gap_eV": 5.09, "r2scan_rvv10_gap_without_spin_orbit_coupling_eV": 3.82, "spin_orbit_coupling_included": true, "bare_ionisation_energy_eV": 6.31, "bare_electron_affinity_eV": 1.21}, "film": {"formula": "TaRuSb", "space_group": "F-43m", "lattice_lengths_A": [6.141, 6.141, 6.141], "face": "(110)", "cells_in_the_ending": 1, "outer_planes_before_relaxing": "TaRuSb, TaRuSb at 2.2 Å", "on_the_relaxed_bare_face": "each element's outermost atom lies at a depth of 0.0 Å for Sb, 0.3 Å for Ru and 0.3 Å for Ta", "note": "The lattice lengths are the unstrained crystal's, and the bare levels the strained film's.", "hse06_gap_eV": 1.25, "r2scan_rvv10_gap_without_spin_orbit_coupling_eV": 0.86, "spin_orbit_coupling_included": true, "bare_ionisation_energy_eV": 4.89, "bare_electron_affinity_eV": 3.64}, "fit": "3 cells of TaRuSb(110) on 2 of La₂TiO₅(001), with [1-1-2] along [010], in 86.2 Å² and 227 atoms; the film is strained by +4.2% and +3.4% in the plane and −3.8% along its normal", "values": {"valence_offset_eV": 3.31, "conduction_offset_eV": -0.54, "work_of_separation_J_per_m2": 2.06, "shortest_distance_across_A": 1.83, "interface_dipole_eV": 1.89, "alignment": "straddling (type I), with the lower conduction edge in TaRuSb and the higher valence edge in TaRuSb"}, "standard_errors": {}, "definitions": {"valence_offset_eV": "The film's valence edge less the substrate's.", "conduction_offset_eV": "The film's conduction edge less the substrate's.", "work_of_separation_J_per_m2": "The energy to part the interface into two relaxed slabs, with the film still strained.", "shortest_distance_across_A": "The shortest distance between an atom of the substrate and one of the film.", "interface_dipole_eV": "How far joining raises the film's levels against the substrate's, from where a common vacuum level puts them."}, "search": ["the learned potential PET-MAD, with D3's dispersion, relaxed 48 placings of 3 pairs of endings, and has a work of separation of 2.25 J/m² for this one", "La₂TiO₅ ends, before relaxing and in one cell of its face, in O, La at 0.3 Å, TiO₂ at 1.0 Å, O at 1.5 Å", "TaRuSb ends, before relaxing and in one cell of its face, in TaRuSb, TaRuSb at 2.2 Å"], "other_endings": ["in the same DFT with La₂TiO₅ ending in La, O at 0.3 Å, TiO₂ at 2.0 Å, O at 2.6 Å, which ranks 0.41 J/m² behind: valence offset +2.86 eV, conduction offset −0.99 eV, dipole +1.61 eV and work of separation 1.70 J/m², with a bare ionisation energy of 6.14 eV for La₂TiO₅ and Ta–O nearest across (its joined cell's furthest atom, of O, moved 4.08 Å; less sure, for a field in a slab, states deep in a bare slab's gap, a rearranged joined cell, a rearranged bare slab and the start of a reaction or of mixing)", "in the same DFT with La₂TiO₅ ending in O, La at 0.5 Å, O at 0.8 Å, TiO at 2.6 Å (the cut goes through a plane of TiO₂, and leaves it partly filled, with O), which ranks 1.08 J/m² behind: valence offset +3.83 eV, conduction offset −0.02 eV, dipole +3.06 eV and work of separation 1.08 J/m², with a bare ionisation energy of 5.66 eV for La₂TiO₅ and Ta–O nearest across (its joined cell's furthest atom, of O, moved 1.55 Å; less sure, for states deep in a bare slab's gap, a rearranged joined cell and the start of a reaction or of mixing)"], "bonding": "shortest distance across 1.83 Å (Ta–O, the film's atom first); contacts within 1.17 times their covalent radii and 0.7 Å of both atoms' shortest: Ta–O 3.5 per nm² at 1.83–1.98 Å, Ru–O 1.2 per nm² at 2.26 Å, Ru–Ti 1.2 per nm² at 2.87 Å, Sb–La 4.6 per nm² at 3.00–3.81 Å, Sb–Ti 2.3 per nm² at 3.05–3.29 Å, Ru–La 1.2 per nm² at 3.55 Å", "structure": {"cell_A": [[7.839, 0.0, 0.0], [0.0, 10.996, 0.0], [0.0, 0.0, 57.6]], "symbols": "O La O O Ti O La O O La O Ti O O La O O La O O Ti O La O O La O Ti O O La O O La O O Ti O La O O La O Ti O O La O O La O O Ti O La O O La O Ti O O La O O La O O Ti O La O O La O Ti O O La O O La O O Ti O La O O La O Ti O O La O O La O O Ti O La O O La O Ti O O La O O La O O Ti O La O O La O Ti O O La O Ta Ru Sb Ta Ru Sb Ta Ru Sb Ta Ru Sb Ta Ru Sb Ta Ru Sb Ta Ru Sb Ta Ru Sb Ta Ru Sb Ta Ru Sb Ta Ru Sb Ta Ru Sb Ta Ru Sb Ta Ru Sb Ta Ru Sb Ta Ru Sb Ta Ru Sb Ta Ru Sb Ta Ru Sb Ta Ru Sb Ta Ru Sb Ta Ru Sb Ta Ru Sb Ta Ru Sb Ta Ru Sb Ta Ru Sb Ta Ru Sb Ta Ru Sb Ta Ru Sb Ta Ru Sb Ta Ru Sb Ta Ru Sb Ta Ru Sb", "substrate_atoms": 128, "positions_from_the_learned_potential_A": [[2.94, 2.51, 6.56], [0.98, 3.83, 6.79], [2.94, 5.24, 7.43], [2.95, 8.78, 7.13], [0.97, 8.96, 7.56], [0.98, 10.55, 8.26], [2.94, 1.13, 8.47], [0.98, 2.5, 8.69], [0.98, 7.91, 8.99], [2.94, 6.41, 9.29], [0.98, 5.17, 10.08], [0.99, 3.42, 10.36], [2.94, 2.94, 10.38], [2.94, 10.93, 10.63], [0.98, 9.54, 11.05], [2.94, 8.01, 11.37], [0.98, 3.0, 12.15], [2.94, 1.49, 12.46], [0.98, 0.09, 12.92], [0.98, 8.11, 13.18], [2.94, 7.63, 13.22], [2.94, 5.91, 13.7], [0.98, 4.45, 14.2], [2.94, 3.09, 14.37], [2.94, 8.59, 14.85], [0.98, 9.94, 15.01], [2.94, 0.41, 15.52], [2.94, 2.13, 16.0], [0.98, 2.61, 16.03], [0.98, 5.59, 16.29], [2.94, 6.99, 16.75], [0.98, 8.5, 17.06], [2.94, 2.49, 17.84], [0.98, 4.0, 18.15], [2.94, 5.41, 18.61], [2.94, 8.38, 18.87], [0.98, 8.87, 18.91], [0.98, 10.59, 19.38], [2.94, 1.05, 19.89], [0.98, 2.41, 20.05], [0.98, 7.91, 20.54], [2.94, 6.55, 20.7], [0.98, 5.09, 21.21], [0.98, 3.37, 21.68], [2.94, 2.88, 21.72], [2.94, 10.9, 21.98], [0.98, 9.5, 22.44], [2.94, 7.99, 22.75], [1.0, 3.03, 23.61], [2.96, 1.41, 23.89], [1.02, 0.1, 24.2], [1.0, 8.16, 24.56], [2.8, 7.57, 24.56], [2.6, 5.92, 25.36], [1.01, 4.23, 25.65], [3.23, 3.21, 26.22], [3.22, 8.67, 25.94], [1.01, 9.88, 26.33], [2.88, 0.55, 26.6], [2.72, 2.07, 27.57], [0.96, 2.53, 27.4], [0.91, 5.4, 28.36], [2.99, 6.86, 27.99], [0.97, 8.16, 27.88], [6.86, 2.51, 6.56], [4.9, 3.83, 6.79], [6.86, 5.24, 7.43], [6.87, 8.78, 7.13], [4.89, 8.96, 7.56], [4.9, 10.55, 8.26], [6.86, 1.13, 8.47], [4.9, 2.5, 8.69], [4.9, 7.91, 8.99], [6.86, 6.41, 9.29], [4.9, 5.17, 10.08], [4.91, 3.42, 10.36], [6.86, 2.94, 10.38], [6.86, 10.93, 10.63], [4.9, 9.54, 11.05], [6.86, 8.01, 11.37], [4.9, 3.0, 12.15], [6.86, 1.49, 12.46], [4.9, 0.09, 12.92], [4.9, 8.11, 13.18], [6.86, 7.63, 13.22], [6.86, 5.91, 13.7], [4.9, 4.45, 14.2], [6.86, 3.09, 14.37], [6.86, 8.59, 14.85], [4.9, 9.94, 15.01], [6.86, 0.41, 15.52], [6.86, 2.13, 16.0], [4.9, 2.61, 16.03], [4.9, 5.59, 16.29], [6.86, 6.99, 16.75], [4.9, 8.5, 17.06], [6.86, 2.49, 17.84], [4.9, 4.0, 18.15], [6.86, 5.41, 18.61], [6.86, 8.38, 18.87], [4.9, 8.87, 18.91], [4.9, 10.59, 19.38], [6.86, 1.05, 19.89], [4.9, 2.41, 20.05], [4.9, 7.91, 20.54], [6.86, 6.55, 20.7], [4.9, 5.09, 21.21], [4.9, 3.37, 21.68], [6.86, 2.88, 21.72], [6.86, 10.9, 21.98], [4.9, 9.5, 22.44], [6.86, 7.99, 22.75], [4.89, 2.96, 23.53], [6.84, 1.42, 23.86], [4.87, 10.98, 24.34], [4.89, 7.14, 24.31], [6.69, 7.52, 24.49], [7.15, 5.87, 25.17], [4.85, 4.78, 25.21], [6.63, 3.18, 25.98], [6.57, 8.65, 25.97], [4.87, 10.25, 26.68], [6.98, 0.49, 26.29], [7.01, 1.97, 27.28], [5.47, 1.59, 28.27], [4.87, 5.98, 27.12], [6.95, 6.8, 27.52], [3.72, 9.13, 28.59], [0.46, 5.72, 50.77], [5.8, 4.72, 50.76], [3.14, 3.84, 51.04], [4.45, 5.67, 48.9], [1.77, 4.8, 48.85], [1.9, 7.46, 48.76], [0.49, 5.7, 46.72], [5.72, 4.78, 46.74], [3.18, 3.82, 46.77], [4.42, 5.69, 44.67], [1.8, 4.78, 44.67], [1.87, 7.49, 44.67], [0.5, 5.69, 42.58], [5.72, 4.78, 42.58], [3.18, 3.82, 42.58], [4.42, 5.69, 40.5], [1.8, 4.78, 40.49], [1.87, 7.49, 40.49], [0.5, 5.69, 38.41], [5.72, 4.78, 38.4], [3.18, 3.82, 38.4], [4.42, 5.69, 36.32], [1.8, 4.78, 36.31], [1.87, 7.49, 36.31], [0.5, 5.69, 34.24], [5.73, 4.78, 34.25], [3.18, 3.81, 34.25], [4.42, 5.67, 32.17], [1.81, 4.76, 32.15], [1.87, 7.47, 32.15], [0.41, 5.65, 30.17], [5.77, 4.74, 30.25], [3.2, 3.88, 29.99], [3.08, 9.38, 50.77], [0.57, 8.39, 50.76], [5.76, 7.51, 51.04], [7.06, 9.34, 48.9], [4.38, 8.47, 48.85], [4.52, 0.13, 48.76], [3.1, 9.36, 46.72], [0.5, 8.44, 46.74], [5.79, 7.49, 46.77], [7.03, 9.36, 44.67], [4.42, 8.44, 44.67], [4.49, 0.15, 44.67], [3.11, 9.36, 42.58], [0.5, 8.44, 42.58], [5.79, 7.49, 42.58], [7.03, 9.36, 40.5], [4.42, 8.44, 40.49], [4.49, 0.15, 40.49], [3.11, 9.36, 38.41], [0.5, 8.44, 38.4], [5.79, 7.49, 38.4], [7.03, 9.36, 36.32], [4.42, 8.44, 36.31], [4.49, 0.15, 36.31], [3.1, 9.36, 34.24], [0.5, 8.44, 34.23], [5.8, 7.5, 34.23], [7.14, 9.37, 32.1], [4.37, 8.47, 32.19], [4.53, 0.15, 32.19], [2.95, 9.57, 30.21], [0.61, 8.41, 30.06], [5.82, 7.5, 30.24], [5.69, 2.05, 50.77], [3.18, 1.06, 50.76], [0.53, 0.18, 51.04], [1.84, 2.01, 48.9], [6.99, 1.14, 48.85], [7.13, 3.8, 48.76], [5.72, 2.03, 46.72], [3.11, 1.11, 46.74], [0.56, 0.16, 46.77], [1.81, 2.03, 44.67], [7.03, 1.11, 44.67], [7.1, 3.82, 44.67], [5.73, 2.03, 42.58], [3.11, 1.11, 42.58], [0.57, 0.15, 42.58], [1.81, 2.03, 40.5], [7.03, 1.11, 40.49], [7.1, 3.82, 40.49], [5.73, 2.03, 38.41], [3.11, 1.11, 38.4], [0.57, 0.15, 38.4], [1.81, 2.03, 36.32], [7.03, 1.11, 36.31], [7.1, 3.82, 36.31], [5.73, 2.01, 34.24], [3.11, 1.11, 34.25], [0.56, 0.16, 34.23], [1.78, 2.02, 32.14], [7.03, 1.09, 32.12], [7.12, 3.76, 32.21], [5.52, 2.12, 30.13], [3.06, 1.19, 30.22], [0.49, 0.28, 29.87]], "relaxed_positions_A": [[2.94, 2.51, 6.56], [0.98, 3.83, 6.79], [2.94, 5.24, 7.43], [2.95, 8.78, 7.13], [0.97, 8.96, 7.56], [0.98, 10.55, 8.26], [2.94, 1.13, 8.47], [0.98, 2.5, 8.69], [0.98, 7.91, 8.99], [2.94, 6.41, 9.29], [0.98, 5.17, 10.08], [0.99, 3.42, 10.36], [2.94, 2.94, 10.38], [2.94, 10.93, 10.63], [0.98, 9.54, 11.05], [2.94, 8.01, 11.37], [0.98, 3.0, 12.15], [2.94, 1.49, 12.46], [0.98, 0.09, 12.92], [0.98, 8.11, 13.18], [2.94, 7.63, 13.22], [2.94, 5.91, 13.7], [0.98, 4.45, 14.2], [2.94, 3.09, 14.37], [2.94, 8.59, 14.85], [0.98, 9.94, 15.01], [2.94, 0.41, 15.52], [2.94, 2.13, 16.0], [0.98, 2.61, 16.03], [0.98, 5.59, 16.29], [2.94, 6.99, 16.75], [0.98, 8.5, 17.06], [2.94, 2.49, 17.84], [0.98, 4.0, 18.15], [2.94, 5.41, 18.61], [2.94, 8.38, 18.87], [0.98, 8.87, 18.91], [0.98, 10.59, 19.38], [2.94, 1.05, 19.89], [0.98, 2.41, 20.05], [0.98, 7.91, 20.54], [2.94, 6.55, 20.7], [0.98, 5.09, 21.21], [0.98, 3.37, 21.68], [2.94, 2.88, 21.72], [2.94, 10.9, 21.98], [0.98, 9.5, 22.44], [2.94, 7.99, 22.75], [0.99, 3.03, 23.6], [2.96, 1.42, 23.93], [1.01, 0.1, 24.21], [0.99, 8.14, 24.56], [2.81, 7.55, 24.57], [2.6, 5.89, 25.3], [1.0, 4.23, 25.69], [3.2, 3.18, 26.12], [3.23, 8.66, 25.94], [1.02, 9.86, 26.35], [2.87, 0.54, 26.58], [2.76, 2.08, 27.53], [0.98, 2.47, 27.4], [1.0, 5.36, 28.28], [3.02, 6.88, 28.0], [0.99, 8.13, 27.83], [6.86, 2.51, 6.56], [4.9, 3.83, 6.79], [6.86, 5.24, 7.43], [6.87, 8.78, 7.13], [4.89, 8.96, 7.56], [4.9, 10.55, 8.26], [6.86, 1.13, 8.47], [4.9, 2.5, 8.69], [4.9, 7.91, 8.99], [6.86, 6.41, 9.29], [4.9, 5.17, 10.08], [4.91, 3.42, 10.36], [6.86, 2.94, 10.38], [6.86, 10.93, 10.63], [4.9, 9.54, 11.05], [6.86, 8.01, 11.37], [4.9, 3.0, 12.15], [6.86, 1.49, 12.46], [4.9, 0.09, 12.92], [4.9, 8.11, 13.18], [6.86, 7.63, 13.22], [6.86, 5.91, 13.7], [4.9, 4.45, 14.2], [6.86, 3.09, 14.37], [6.86, 8.59, 14.85], [4.9, 9.94, 15.01], [6.86, 0.41, 15.52], [6.86, 2.13, 16.0], [4.9, 2.61, 16.03], [4.9, 5.59, 16.29], [6.86, 6.99, 16.75], [4.9, 8.5, 17.06], [6.86, 2.49, 17.84], [4.9, 4.0, 18.15], [6.86, 5.41, 18.61], [6.86, 8.38, 18.87], [4.9, 8.87, 18.91], [4.9, 10.59, 19.38], [6.86, 1.05, 19.89], [4.9, 2.41, 20.05], [4.9, 7.91, 20.54], [6.86, 6.55, 20.7], [4.9, 5.09, 21.21], [4.9, 3.37, 21.68], [6.86, 2.88, 21.72], [6.86, 10.9, 21.98], [4.9, 9.5, 22.44], [6.86, 7.99, 22.75], [4.89, 2.95, 23.51], [6.85, 1.42, 23.91], [4.88, 10.99, 24.33], [4.9, 7.16, 24.32], [6.71, 7.51, 24.51], [7.14, 5.86, 25.16], [4.85, 4.78, 25.21], [6.63, 3.17, 26.0], [6.57, 8.64, 25.97], [4.89, 10.25, 26.68], [6.98, 0.49, 26.35], [6.95, 1.98, 27.34], [5.26, 1.54, 28.18], [4.86, 5.89, 27.13], [6.96, 6.76, 27.54], [3.66, 9.25, 28.61], [0.45, 5.68, 50.77], [5.79, 4.68, 50.76], [3.13, 3.8, 51.03], [4.44, 5.63, 48.9], [1.75, 4.76, 48.84], [1.89, 7.42, 48.76], [0.48, 5.66, 46.72], [5.71, 4.74, 46.73], [3.17, 3.78, 46.77], [4.41, 5.65, 44.67], [1.79, 4.74, 44.67], [1.86, 7.45, 44.67], [0.49, 5.65, 42.58], [5.71, 4.74, 42.58], [3.17, 3.78, 42.58], [4.41, 5.65, 40.49], [1.79, 4.74, 40.49], [1.86, 7.45, 40.49], [0.49, 5.65, 38.4], [5.71, 4.74, 38.4], [3.17, 3.78, 38.4], [4.41, 5.65, 36.31], [1.79, 4.74, 36.31], [1.86, 7.45, 36.31], [0.49, 5.65, 34.21], [5.71, 4.74, 34.24], [3.17, 3.77, 34.22], [4.41, 5.65, 32.14], [1.8, 4.72, 32.1], [1.84, 7.42, 32.14], [0.43, 5.62, 30.1], [5.8, 4.68, 30.17], [3.26, 3.83, 29.98], [3.06, 9.34, 50.77], [0.56, 8.35, 50.76], [5.75, 7.47, 51.03], [7.05, 9.3, 48.9], [4.37, 8.43, 48.84], [4.51, 0.09, 48.76], [3.09, 9.33, 46.72], [0.49, 8.4, 46.73], [5.78, 7.45, 46.77], [7.02, 9.32, 44.67], [4.41, 8.4, 44.67], [4.47, 0.12, 44.67], [3.1, 9.32, 42.58], [0.49, 8.4, 42.58], [5.78, 7.45, 42.58], [7.02, 9.32, 40.49], [4.41, 8.4, 40.49], [4.47, 0.12, 40.49], [3.1, 9.32, 38.4], [0.49, 8.4, 38.4], [5.78, 7.45, 38.4], [7.02, 9.32, 36.31], [4.41, 8.4, 36.31], [4.47, 0.12, 36.31], [3.08, 9.33, 34.23], [0.48, 8.4, 34.22], [5.78, 7.46, 34.22], [7.09, 9.32, 32.09], [4.34, 8.43, 32.16], [4.53, 0.11, 32.18], [2.87, 9.54, 30.24], [0.56, 8.36, 30.04], [5.77, 7.43, 30.22], [5.68, 2.01, 50.77], [3.17, 1.02, 50.76], [0.52, 0.14, 51.03], [1.83, 1.97, 48.9], [6.98, 1.1, 48.84], [7.12, 3.76, 48.76], [5.71, 1.99, 46.72], [3.1, 1.07, 46.73], [0.55, 0.12, 46.77], [1.8, 1.99, 44.67], [7.02, 1.07, 44.67], [7.09, 3.78, 44.67], [5.71, 1.99, 42.58], [3.1, 1.07, 42.58], [0.56, 0.12, 42.58], [1.8, 1.99, 40.49], [7.02, 1.07, 40.49], [7.09, 3.78, 40.49], [5.71, 1.99, 38.4], [3.1, 1.07, 38.4], [0.56, 0.12, 38.4], [1.8, 1.99, 36.31], [7.02, 1.07, 36.31], [7.09, 3.78, 36.31], [5.71, 1.98, 34.22], [3.1, 1.07, 34.23], [0.55, 0.12, 34.22], [1.77, 1.98, 32.09], [7.03, 1.05, 32.12], [7.11, 3.74, 32.19], [5.59, 2.05, 30.07], [3.03, 1.14, 30.22], [0.39, 0.27, 29.84]], "largest_force_eV_per_A": 0.034}, "notes_on_the_results": {"warnings": ["Alone, the slab of TaRuSb has states deep in its gap, as a face that isn't fully reconstructed does. Its bare levels, the dipole and the work may therefore be far from a real surface's, and so may the line-up where the crystals hardly bond.", "The joined cell has rearranged, moving an atom of O in La₂TiO₅ by 1.5 Å, and another search could end elsewhere.", "The crystals have begun to react or mix, and the values include that. These atoms have lost at least half of their shortest bonds to their own crystal, and are bonded to the other: 1 O of La₂TiO₅ (from Ti to Ta)."]}, "run_times": ["structure search with the learned potential PET-MAD and D3 (227 atoms): 865 s on 16 vCPUs (AMD EPYC).", "r²SCAN+rVV10 potentials and edges of a bulk crystal in our DFT code, 2 runs (3 to 32 atoms): 5 to 9 s each on 16 vCPUs (AMD EPYC).", "HSE06 band edges of a bulk crystal in our DFT code (32 atoms): 17 s on 60 vCPUs (AMD EPYC).", "HSE06 band edges of a bulk crystal in our DFT code (3 atoms): 8 s on 16 vCPUs (AMD EPYC).", "r²SCAN+rVV10 relaxation of a slab in our DFT code, 8 runs (99 to 227 atoms): 153 to 4,767 s each on 16 vCPUs (AMD EPYC, Intel Xeon).", "r²SCAN+rVV10 single point of a slab in our DFT code, 5 runs (99 to 227 atoms): 55 to 523 s each on 16 vCPUs (AMD EPYC, Intel Xeon).", "r²SCAN+rVV10 single point of a slab in our DFT code, 2 runs (227 atoms): 353 to 632 s each on 60 vCPUs (Intel Xeon).", "r²SCAN+rVV10 single point of a slab in our DFT code, with no result as it stopped with an error, 2 runs: 826 to 2,374 s each on 16 vCPUs (Intel Xeon)."]}